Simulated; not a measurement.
{"material": "P2₁/m Bi₂In₄S₉(100) on P4/nmm PrOCl(001)", "family": "junctions of semiconductors and insulators", "design": {"substrate": "PrOCl", "film": "Bi2In4S9", "fit": 1}, "method": "One abrupt interface between two stoichiometric slabs in vacuum, at 0 K, with the film strained to the substrate. Indices are on the axes of each space group's standard setting. Each crystal was relaxed beforehand in r²SCAN+rVV10 in VASP. The learned potential PET-MAD ranked its faces and endings, and with D3 chose the arrangement, and but for magnetic metals and some other magnets set the film's thinning and inner displacements and each slab's far face, which DFT holds as they are. r²SCAN+rVV10 in our DFT code (PAW, 480 eV, dipole correction) relaxed up to 6 Å on each side of the interface, and the same atoms of each slab alone, for up to three pairs of endings. The values are those of the pair with the highest work of separation less the cost of its two cuts, which is the potential's less what the bare slabs gain in DFT. Band edges are those of the unstrained bulk crystals in HSE06, plus any spin–orbit shift from r²SCAN in VASP, lined up by the atoms' potentials in each slab's middle, and followed to the interface along any field there.", "check_against_measurements": {"summary": "The valence offsets were compared with published measurements on 103 pairs, whatever face was measured, and the conduction offsets on 40, many of them derived from measured gaps. They were 0.91 and 0.93 eV off (root mean square). Half of the valence offsets were within 0.38 eV, but 19 missed by over 1 eV, and the worst by 3.9 eV. Sorted afterwards, those with a face that is said to be made neutral by a partly filled plane, or with a warning of a field, did no better than predicting no change, and those with a gap of over 6 eV were about 1.2 eV off. The work and the dipole are unchecked. About a fifth of the library was added after this comparison: most of its magnets, ordered alloys and semimetals, every crystal of over 24 atoms, and those with Pr, Nd or a noble gas.", "properties": {"valence offset": {"bar": "missed, with a mean error in a change of 0.92 eV, against a bar of 0.35 and 1.76 for predicting no change", "least_change_taken_as_resolved": "0.95 eV"}, "conduction offset": {"bar": "missed, with a mean error in a change of 0.70 eV, against a bar of 0.35 and 1.42 for predicting no change", "least_change_taken_as_resolved": "0.95 eV"}}}, "warnings": ["The 4f electrons of Pr are held in the core, as for a trivalent atom, by pslibrary's PAW files with an added f projector that was set by agreement with VASP.", "In real PrOCl, 4f levels can lie inside this gap, which may then be narrower by over 1 eV, with a higher valence edge, and neither code has them.", "Only those faces of Bi₂In₄S₉ that have small cells were tried, so it may have one of lower energy.", "Nothing tests how far the two crystals would react in time, or whether this interface could be grown. Other faces, endings or oxygen contents can give very different values."], "caution": "Some of these results are doubtful; see the notes after them.", "substrate": {"formula": "PrOCl", "space_group": "P4/nmm", "lattice_lengths_A": [4.068, 4.068, 6.804], "face": "(001)", "cells_in_the_ending": 1, "outer_planes_before_relaxing": "Cl, Pr at 1.3 Å, O₂ at 2.5 Å", "on_the_relaxed_bare_face": "each element's outermost atom lies at a depth of 0.0 Å for Cl, 1.4 Å for Pr and 2.6 Å for O", "hse06_gap_eV": 5.89, "r2scan_rvv10_gap_without_spin_orbit_coupling_eV": 4.99, "spin_orbit_coupling_included": true, "bare_ionisation_energy_eV": 7.98, "bare_electron_affinity_eV": 2.09}, "film": {"formula": "Bi2In4S9", "space_group": "P2_1/m", "lattice_lengths_A": [11.127, 3.925, 16.244], "face": "(100)", "cells_in_the_ending": 1, "outer_planes_before_relaxing": "S₂, In₂ at 1.4 Å, S at 2.4 Å, S at 2.9 Å (the cut goes through a plane of S₃, and leaves it partly filled, with S₂)", "on_the_relaxed_bare_face": "each element's outermost atom lies at a depth of 0.0 Å for S, 0.8 Å for In and 5.3 Å for Bi", "note": "The lattice lengths are the unstrained crystal's, and the bare levels the strained film's.", "hse06_gap_eV": 2.3, "r2scan_rvv10_gap_without_spin_orbit_coupling_eV": 2.06, "spin_orbit_coupling_included": true, "bare_ionisation_energy_eV": 7.29, "bare_electron_affinity_eV": 4.99}, "fit": "1 cell of Bi₂In₄S₉(100) on 4 of PrOCl(001), with [010] along [100], in 66.2 Å² and 132 atoms; the film is strained by +3.6% and +0.2% in the plane and −1.2% along its normal", "values": {"valence_offset_eV": 0.59, "conduction_offset_eV": -3.0, "work_of_separation_J_per_m2": 0.25, "shortest_distance_across_A": 2.71, "interface_dipole_eV": -0.1, "alignment": "straddling (type I), with the lower conduction edge in Bi₂In₄S₉ and the higher valence edge in Bi₂In₄S₉"}, "standard_errors": {}, "definitions": {"valence_offset_eV": "The film's valence edge less the substrate's.", "conduction_offset_eV": "The film's conduction edge less the substrate's.", "work_of_separation_J_per_m2": "The energy to part the interface into two relaxed slabs, with the film still strained.", "shortest_distance_across_A": "The shortest distance between an atom of the substrate and one of the film.", "interface_dipole_eV": "How far joining raises the film's levels against the substrate's, from where a common vacuum level puts them."}, "search": ["the learned potential PET-MAD, with D3's dispersion, relaxed 32 placings, and has a work of separation of 0.27 J/m² for this one", "PrOCl ends, before relaxing and in one cell of its face, in Cl, Pr at 1.3 Å, O₂ at 2.5 Å", "Bi₂In₄S₉ ends, before relaxing and in one cell of its face, in S₂, In₂ at 1.4 Å, S at 2.4 Å, S at 2.9 Å (the cut goes through a plane of S₃, and leaves it partly filled, with S₂)", "the potential has no spin, and was given La in place of Pr"], "other_endings": [], "bonding": "shortest distance across 2.71 Å (In–Cl, the film's atom first); contacts within 1.17 times their covalent radii and 0.7 Å of both atoms' shortest: In–Cl 1.5 per nm² at 2.71 Å, S–Pr 1.5 per nm² at 3.05 Å", "structure": {"cell_A": [[4.068, 0.0, 0.0], [0.0, 16.272, 0.0], [0.0, 0.0, 60.48]], "symbols": "Cl Pr O O Pr Cl Cl Pr O O Pr Cl Cl Pr O O Pr Cl Cl Pr O O Pr Cl Cl Pr O O Pr Cl Cl Pr O O Pr Cl Cl Pr O O Pr Cl Cl Pr O O Pr Cl Cl Pr O O Pr Cl Cl Pr O O Pr Cl Cl Pr O O Pr Cl Cl Pr O O Pr Cl S S In In S S S In S In Bi Bi S S S S S S Bi Bi In S In S S S S S In In In In S S S S S In S In Bi Bi S S S S S S Bi Bi In S In S S S In In S S", "substrate_atoms": 72, "positions_from_the_learned_potential_A": [[2.03, 0.0, 7.76], [0.0, 2.03, 9.19], [0.01, 0.0, 10.42], [2.04, 2.03, 10.41], [2.04, 0.0, 11.64], [0.0, 2.03, 13.01], [2.03, 0.0, 14.76], [0.0, 2.03, 16.09], [0.0, 0.0, 17.29], [2.03, 2.03, 17.29], [2.03, 0.0, 18.48], [0.0, 2.03, 19.81], [2.03, 0.0, 21.56], [4.07, 2.05, 23.01], [0.02, 16.25, 24.19], [2.03, 2.05, 24.2], [2.07, 16.24, 25.42], [0.0, 2.05, 26.64], [2.03, 4.07, 7.76], [0.0, 6.1, 9.19], [0.01, 4.07, 10.42], [2.04, 6.1, 10.41], [2.04, 4.07, 11.64], [0.0, 6.1, 13.01], [2.03, 4.07, 14.76], [0.0, 6.1, 16.09], [0.0, 4.07, 17.29], [2.03, 6.1, 17.29], [2.03, 4.07, 18.48], [0.0, 6.1, 19.81], [2.03, 4.07, 21.56], [4.05, 6.1, 22.97], [4.06, 4.1, 24.22], [2.01, 6.11, 24.18], [2.0, 4.12, 25.48], [3.97, 6.24, 26.78], [2.03, 8.14, 7.76], [0.0, 10.17, 9.19], [0.01, 8.14, 10.42], [2.04, 10.17, 10.41], [2.04, 8.14, 11.64], [0.0, 10.17, 13.01], [2.03, 8.14, 14.76], [0.0, 10.17, 16.09], [0.0, 8.14, 17.29], [2.03, 10.17, 17.29], [2.03, 8.14, 18.48], [0.0, 10.17, 19.81], [2.03, 8.14, 21.56], [0.0, 10.16, 22.93], [4.06, 8.15, 24.15], [2.04, 10.16, 24.15], [2.02, 8.15, 25.4], [0.0, 10.18, 26.82], [2.03, 12.21, 7.76], [0.0, 14.24, 9.19], [0.01, 12.2, 10.42], [2.04, 14.24, 10.41], [2.04, 12.21, 11.64], [0.0, 14.24, 13.01], [2.03, 12.2, 14.76], [0.0, 14.24, 16.09], [0.0, 12.2, 17.29], [2.03, 14.24, 17.29], [2.03, 12.2, 18.48], [0.0, 14.24, 19.81], [2.03, 12.2, 21.56], [0.02, 14.24, 22.95], [0.02, 12.19, 24.14], [2.07, 14.22, 24.16], [2.06, 12.18, 25.38], [0.12, 14.08, 26.77], [2.29, 2.44, 52.46], [0.26, 6.09, 52.72], [2.29, 6.65, 51.35], [0.25, 3.67, 51.82], [2.29, 8.99, 50.64], [2.29, 4.63, 49.9], [0.25, 11.84, 49.04], [0.25, 9.3, 49.07], [0.25, 7.17, 47.71], [2.29, 5.63, 47.62], [2.29, 1.45, 47.5], [2.28, 12.27, 47.27], [0.25, 3.64, 47.17], [0.25, 15.96, 47.16], [2.29, 9.73, 47.02], [0.25, 11.85, 45.13], [2.29, 5.73, 45.04], [2.29, 1.68, 44.95], [0.26, 9.28, 44.94], [0.25, 3.98, 44.61], [0.25, 16.06, 44.54], [2.29, 14.49, 44.43], [2.29, 12.32, 43.16], [2.29, 9.73, 43.15], [0.25, 0.41, 42.06], [2.29, 3.75, 41.98], [0.25, 6.93, 41.95], [0.25, 12.51, 41.57], [2.29, 7.8, 40.78], [2.29, 1.54, 40.69], [0.25, 4.67, 40.51], [0.25, 14.68, 40.44], [2.29, 9.97, 39.64], [2.29, 15.54, 39.26], [0.25, 2.46, 39.22], [2.29, 5.79, 39.14], [0.25, 12.73, 38.06], [0.26, 10.14, 38.05], [0.25, 7.99, 36.77], [2.28, 6.41, 36.66], [2.29, 2.21, 36.59], [2.28, 13.19, 36.27], [0.25, 4.53, 36.25], [0.25, 0.46, 36.16], [2.29, 10.62, 36.07], [0.24, 12.73, 34.16], [2.29, 6.52, 34.02], [2.31, 2.56, 34.02], [0.24, 10.18, 33.96], [0.24, 4.77, 33.71], [0.09, 0.59, 33.59], [2.17, 15.34, 33.36], [2.34, 13.1, 32.17], [2.29, 10.56, 32.17], [0.53, 1.51, 31.27], [0.31, 13.38, 30.57], [3.42, 2.68, 29.36], [0.45, 15.71, 29.9], [2.47, 0.13, 28.61], [1.5, 4.05, 28.91]], "relaxed_positions_A": [[2.03, 0.0, 7.76], [0.0, 2.03, 9.19], [0.01, 0.0, 10.42], [2.04, 2.03, 10.41], [2.04, 0.0, 11.64], [0.0, 2.03, 13.01], [2.03, 0.0, 14.76], [0.0, 2.03, 16.09], [0.0, 0.0, 17.29], [2.03, 2.03, 17.29], [2.03, 0.0, 18.48], [0.0, 2.03, 19.81], [2.03, 0.0, 21.56], [4.07, 2.06, 22.95], [0.02, 16.27, 24.14], [2.04, 2.06, 24.16], [2.06, 16.24, 25.31], [0.02, 2.15, 26.65], [2.03, 4.07, 7.76], [0.0, 6.1, 9.19], [0.01, 4.07, 10.42], [2.04, 6.1, 10.41], [2.04, 4.07, 11.64], [0.0, 6.1, 13.01], [2.03, 4.07, 14.76], [0.0, 6.1, 16.09], [0.0, 4.07, 17.29], [2.03, 6.1, 17.29], [2.03, 4.07, 18.48], [0.0, 6.1, 19.81], [2.03, 4.07, 21.56], [4.06, 6.11, 22.9], [4.06, 4.1, 24.14], [2.02, 6.12, 24.09], [2.02, 4.15, 25.35], [4.0, 6.22, 26.69], [2.03, 8.14, 7.76], [0.0, 10.17, 9.19], [0.01, 8.14, 10.42], [2.04, 10.17, 10.41], [2.04, 8.14, 11.64], [0.0, 10.17, 13.01], [2.03, 8.14, 14.76], [0.0, 10.17, 16.09], [0.0, 8.14, 17.29], [2.03, 10.17, 17.29], [2.03, 8.14, 18.48], [0.0, 10.17, 19.81], [2.03, 8.14, 21.56], [0.01, 10.16, 22.87], [4.07, 8.15, 24.08], [2.04, 10.16, 24.07], [2.03, 8.15, 25.29], [0.01, 10.17, 26.7], [2.03, 12.21, 7.76], [0.0, 14.24, 9.19], [0.01, 12.2, 10.42], [2.04, 14.24, 10.41], [2.04, 12.21, 11.64], [0.0, 14.24, 13.01], [2.03, 12.2, 14.76], [0.0, 14.24, 16.09], [0.0, 12.2, 17.29], [2.03, 14.24, 17.29], [2.03, 12.2, 18.48], [0.0, 14.24, 19.81], [2.03, 12.2, 21.56], [0.03, 14.23, 22.9], [0.02, 12.19, 24.06], [2.07, 14.23, 24.1], [2.06, 12.17, 25.28], [0.13, 14.03, 26.7], [2.18, 2.38, 52.25], [0.15, 6.03, 52.51], [2.18, 6.59, 51.14], [0.15, 3.61, 51.61], [2.18, 8.93, 50.43], [2.18, 4.57, 49.7], [0.14, 11.77, 48.83], [0.15, 9.23, 48.86], [0.15, 7.11, 47.5], [2.18, 5.57, 47.41], [2.18, 1.39, 47.29], [2.17, 12.21, 47.06], [0.15, 3.58, 46.96], [0.15, 15.89, 46.96], [2.18, 9.67, 46.81], [0.15, 11.79, 44.93], [2.18, 5.67, 44.83], [2.19, 1.62, 44.74], [0.15, 9.22, 44.74], [0.15, 3.92, 44.4], [0.15, 15.99, 44.33], [2.18, 14.43, 44.22], [2.18, 12.26, 42.95], [2.18, 9.67, 42.94], [0.15, 0.35, 41.85], [2.18, 3.68, 41.77], [0.15, 6.87, 41.74], [0.15, 12.45, 41.36], [2.18, 7.74, 40.57], [2.18, 1.48, 40.48], [0.15, 4.61, 40.3], [0.15, 14.62, 40.23], [2.19, 9.9, 39.43], [2.18, 15.48, 39.05], [0.15, 2.4, 39.01], [2.18, 5.73, 38.93], [0.15, 12.67, 37.85], [0.15, 10.08, 37.84], [0.15, 7.92, 36.56], [2.18, 6.35, 36.45], [2.19, 2.15, 36.38], [2.18, 13.13, 36.06], [0.15, 4.47, 36.04], [0.15, 0.4, 35.95], [2.18, 10.56, 35.86], [0.13, 12.67, 33.99], [2.19, 6.48, 33.84], [2.22, 2.53, 33.8], [0.15, 10.12, 33.74], [0.11, 4.71, 33.5], [-0.03, 0.52, 33.36], [2.06, 15.24, 33.28], [2.23, 13.08, 31.96], [2.19, 10.53, 31.97], [0.52, 1.3, 31.04], [0.2, 13.3, 30.39], [3.64, 2.79, 29.25], [0.28, 15.57, 29.49], [2.31, 0.12, 28.35], [1.68, 4.16, 28.98]], "largest_force_eV_per_A": 0.066}, "notes_on_the_results": {"known_limit": "Bi₂In₄S₉'s gap here, which adds spin–orbit shifts from r²SCAN in VASP to HSE06's edges at a set of k-points, is probably wider than HSE06's own. ", "warnings": ["Bi₂In₄S₉'s bare levels, and so the dipole, are those of its partly filled plane, and may be far from a real surface's. So may the line-up, where the crystals hardly bond.", "The joined cell has rearranged, moving an atom of S in Bi₂In₄S₉ by 2.0 Å, and another search could end elsewhere."]}, "run_times": ["structure search with the learned potential PET-MAD and D3 (132 atoms): 182 s on 16 vCPUs (AMD EPYC).", "r²SCAN+rVV10 potentials and edges of a bulk crystal in our DFT code, 2 runs (6 to 30 atoms): 6 to 28 s each on 16 vCPUs (AMD EPYC).", "HSE06 band edges of a bulk crystal in our DFT code (6 atoms): 62 s on 16 vCPUs (AMD EPYC).", "HSE06 band edges of a bulk crystal in our DFT code (30 atoms): 12 s on 60 vCPUs (AMD EPYC).", "r²SCAN+rVV10 relaxation of a slab in our DFT code, 3 runs (60 to 132 atoms): 99 to 1,092 s each on 16 vCPUs (Intel Xeon).", "r²SCAN+rVV10 single point of a slab in our DFT code, 3 runs (60 to 132 atoms): 48 to 191 s each on 16 vCPUs (Intel Xeon)."]}